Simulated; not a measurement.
{"formula": "SnNb3O6", "space_group": "P6_3/mcm", "property": "phonon spectrum", "method": {"name": "harmonic phonons by finite displacements in r²SCAN", "program": "Our DFT code for the forces and phonopy 4.13 for the interpolation, with our own scripts for the force constants and sums", "known_error": "In our tests of r²SCAN, 11 of 136 crystals with a measured structure had an imaginary mode, and in 7 crystals whose lowest mode was at 20i to 73i cm⁻¹, VASP's lay within 9 cm⁻¹ of it."}, "notes": ["The force constants are from frozen waves at 8 distinct wavevectors, on a superlattice that is at least 20 Å across.", "The electrons are smeared by 0.15 eV, which weakens any anomaly that comes from the Fermi surface.", "The zone's boundary is listed only where a wave doubles the cell.", "In a metal an imaginary mode can depend on the functional: in our test on a compound without moments, one of about 70i cm⁻¹ in r²SCAN was a real 75 in PBEsol.", "The k-points can move a metal's low modes far: in our tests a denser mesh raised one by half in one metal, and made a large imaginary one real in another.", "The dispersion's lines are in the reciprocal axes of the conventional cell, and run from Γ up to the wave that doubles the primitive cell. A point with * is interpolated, which is least sure for the lowest branches, and can make a real mode imaginary. A mode with * that lies below the lowest calculated one may be the interpolation's own error.", "A negative frequency is an imaginary one.", "Wavevectors q are in the reciprocal axes of the conventional cell.", "The values leave out spin–orbit coupling."], "caution": "Some of these results are doubtful; see the notes after them.", "values": {"has_imaginary_modes": true, "most_imaginary_frequency_cm-1": -50, "most_imaginary_at": "q = (1/4, 1/4, 0)", "highest_frequency_cm-1": 668, "optical_frequencies_at_gamma_cm-1": [-39, 33, 33, 38, 38, 39, 39, 79, 109, 158, 158, 161, 161, 223, 223, 239, 243, 335, 335, 335, 335, 368, 368, 408, 408, 419, 419, 427, 427, 431, 431, 439, 439, 443, 443, 444, 447, 447, 451, 452, 452, 452, 453, 464, 467, 467, 470, 470, 474, 537, 537, 561, 561, 562, 603, 622, 668], "frequencies_at_zone_boundary_cm-1": {"M": [-50, 38, 43, 58, 60, 62, 103, 135, 136, 157, 173, 176, 184, 184, 220, 222, 223, 225, 251, 253, 258, 258, 334, 335, 379, 380, 385, 388, 404, 410, 413, 417, 420, 421, 423, 429, 438, 440, 442, 442, 445, 447, 448, 449, 451, 461, 463, 464, 480, 502, 507, 531, 532, 538, 555, 557, 558, 575, 580, 596], "L": [17, 17, 41, 41, 61, 61, 121, 121, 147, 147, 175, 175, 184, 184, 221, 221, 224, 224, 252, 252, 258, 258, 334, 334, 379, 379, 390, 390, 405, 405, 412, 412, 423, 423, 429, 429, 435, 435, 442, 442, 446, 446, 448, 448, 454, 454, 464, 464, 491, 491, 516, 516, 542, 542, 548, 548, 572, 572, 589, 589], "A": [22, 22, 22, 22, 39, 39, 39, 39, 49, 49, 80, 80, 160, 160, 160, 160, 223, 223, 241, 241, 335, 335, 335, 335, 390, 390, 390, 390, 421, 421, 421, 421, 432, 432, 432, 432, 443, 443, 447, 447, 451, 451, 452, 452, 452, 452, 469, 469, 469, 469, 470, 470, 551, 551, 551, 551, 575, 575, 653, 653]}, "dispersion_cm-1": {"(ζ, 0, 0)": {"ζ = 0": [-39, 0, 0, 0, 33, 33, 38, 38, 39, 39, 79, 109, 159, 159, 161, 161, 223, 223, 239, 243, 335, 335, 335, 335, 368, 368, 408, 408, 419, 419, 427, 427, 431, 431, 439, 439, 443, 443, 444, 447, 447, 451, 452, 452, 452, 453, 464, 467, 467, 470, 470, 474, 537, 537, 561, 561, 562, 603, 622, 668], "ζ = 1/4": [-42, 35, 40, 48, 51, 59, 68, 93, 100, 102, 156, 158, 162, 162, 183, 184, 197, 202, 226, 232, 311, 312, 326, 327, 382, 400, 402, 404, 410, 410, 414, 414, 422, 429, 432, 435, 436, 438, 442, 444, 446, 446, 456, 457, 457, 458, 464, 466, 473, 476, 490, 491, 536, 540, 554, 560, 574, 583, 614, 632], "ζ = 1/2": [-50, 38, 43, 58, 60, 62, 103, 135, 136, 157, 173, 176, 184, 184, 220, 222, 223, 225, 251, 253, 258, 258, 334, 335, 379, 380, 385, 388, 404, 410, 413, 417, 420, 421, 423, 429, 438, 440, 442, 442, 445, 447, 448, 449, 451, 461, 463, 464, 480, 502, 507, 531, 532, 538, 555, 557, 558, 575, 580, 596]}, "(ζ, ζ, 0)": {"ζ = 0": [-39, 0, 0, 0, 33, 33, 38, 38, 39, 39, 79, 109, 159, 159, 161, 161, 223, 223, 239, 243, 335, 335, 335, 335, 368, 368, 408, 408, 419, 419, 427, 427, 431, 431, 439, 439, 443, 443, 444, 447, 447, 451, 452, 452, 452, 453, 464, 467, 467, 470, 470, 474, 537, 537, 561, 561, 562, 603, 622, 668], "ζ = 1/3*": [-52, 44, 53, 53, 55, 55, 134, 134, 161, 161, 184, 190, 191, 191, 194, 194, 194, 194, 291, 291, 291, 291, 296, 298, 390, 390, 396, 410, 410, 411, 415, 415, 416, 416, 423, 424, 424, 430, 430, 443, 443, 451, 451, 456, 456, 457, 457, 465, 495, 495, 518, 518, 530, 546, 551, 551, 560, 572, 572, 585], "ζ = 1/2": [-50, 38, 43, 58, 60, 62, 103, 135, 136, 157, 173, 176, 184, 184, 220, 222, 223, 225, 251, 253, 258, 258, 334, 335, 379, 380, 385, 388, 404, 410, 413, 417, 420, 421, 423, 429, 438, 440, 442, 442, 445, 447, 448, 449, 451, 461, 463, 464, 480, 502, 507, 531, 532, 538, 555, 557, 558, 575, 580, 596]}, "(0, 0, ζ)": {"ζ = 0": [-39, 0, 0, 0, 33, 33, 38, 38, 39, 39, 79, 109, 159, 159, 161, 161, 223, 223, 239, 243, 335, 335, 335, 335, 368, 368, 408, 408, 419, 419, 427, 427, 431, 431, 439, 439, 443, 443, 444, 447, 447, 451, 452, 452, 452, 453, 464, 467, 467, 470, 470, 474, 537, 537, 561, 561, 562, 603, 622, 668], "ζ = 1/4*": [-7, 12, 12, 30, 30, 39, 39, 39, 39, 41, 71, 103, 159, 159, 161, 161, 223, 223, 239, 242, 335, 335, 335, 335, 375, 375, 404, 404, 419, 419, 425, 425, 431, 431, 434, 434, 443, 444, 444, 450, 450, 451, 451, 452, 452, 452, 466, 468, 468, 470, 470, 473, 542, 542, 558, 558, 566, 590, 635, 664], "ζ = 1/2": [22, 22, 22, 22, 39, 39, 39, 39, 49, 49, 80, 80, 160, 160, 160, 160, 223, 223, 241, 241, 335, 335, 335, 335, 390, 390, 390, 390, 421, 421, 421, 421, 432, 432, 432, 432, 443, 443, 447, 447, 451, 451, 452, 452, 452, 452, 469, 469, 469, 469, 470, 470, 551, 551, 551, 551, 575, 575, 653, 653]}}, "density_of_states": {"bin_width_cm-1": 40, "percent_of_modes": [2, 8, 3, 3, 8, 6, 2, 3, 3, 6, 18, 18, 5, 7, 5, 1, 0], "percent_imaginary": 1.4}, "mean_frequency_cm-1": null, "zero_point_energy_meV_per_atom": null, "vibrational_entropy_J_per_K_mol_atoms": null, "isochoric_heat_capacity_J_per_K_mol_atoms": null}, "structure": {"cell": {"a": 5.088, "c": 12.616}, "sites": [["Sn", "2b", 0, 0, 0], ["Nb", "2a", 0, 0, 0.25], ["Nb", "4c", "1/3", "2/3", 0.25], ["O", "12k", 0.3296, 0, 0.1511]], "relaxed_in": "r²SCAN", "starting_structure": "a guess, made by putting other elements into a known structure and scaling its cell"}, "ground_state": {"method": "r²SCAN", "program": "our DFT code", "energy_above_hull_meV_per_atom": 202, "magnetic_order": "none"}, "notes_on_the_results": {"notes": ["The imaginary modes weren't calculated again with more k-points, although too few can make one where the bands are steep.", "There are imaginary modes at 4 of the 8 wavevectors that were calculated. The lowest calculated mode is 50i cm⁻¹ at q = (1/4, 1/4, 0). It has 90% of its kinetic energy on Sn, and moves the atoms mostly along c. Sn moves furthest. So the crystal, as calculated, would distort at 0 K, unless zero-point motion prevents it. Heat can make such a structure stable, which harmonic phonons can't show.", "The sums over the modes don't count as values, since they need every mode to be real. With every imaginary mode, which is 1.4% of all, taken as a real one of the same size, the sums over the zone give a mean frequency of 346 cm⁻¹, a zero-point energy of 64.3 meV per atom, and at 298 K an entropy of 20.7 and a heat capacity of 19.3 J/(K·mol of atoms). The lowest gap in the spectrum runs from 335 to 368 cm⁻¹.", "It's calculated as a metal, without LO–TO splitting, so if the real crystal has a gap, the top of each band of modes may be too low."]}, "run_times": {"this_property": ["Our DFT code, r²SCAN single point, 69 runs: from 14 s (20 atoms, 576 k-points) to 15 min (80 atoms, 144 k-points) on 16 vCPUs, summing to 6.5 h.", "phonopy, phonon spectrum and thermal properties from given force constants (20 atoms): 2 s on 4 vCPUs (Intel Xeon).", "phonopy, phonon density of states from given force constants (20 atoms): 2 s on 4 vCPUs (Intel Xeon).", "phonopy, phonon dispersion from given force constants (20 atoms): 1 s on 4 vCPUs (Intel Xeon).", "Together these used 104 vCPU-hours."]}}